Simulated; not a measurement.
{"series": "Single impacts of Cl at 25 eV on fluorinated monoclinic HfO₂(-111), with 18.3 F per nm², along the normal", "what_changes": "the aim", "about": "These values are gathered from the members' own records, and the series may have further members that aren't given here. A pair of members is compared in the methods that have both. The methods disagree on it if two put it in opposite orders, each by more than any stated margin, and it's otherwise too close to tell if one is within that margin. Signs are counted likewise. A percentage is null where the mean size is within the margin. Agreement between methods doesn't show that they're right.", "quantities": [{"quantity": "the share of its energy that the projectile takes away, in %", "methods_and_checks": ["Each value is from one trajectory of a neutral atom into a slab at rest, by Born–Oppenheimer dynamics in VASP in the functional that is named. It hasn't been checked against measurements. The periodic cells are small, which can change what leaves and the damage. Such cells were tested against much larger ones with Ar, on a learned potential. Where either cell lost an atom off its top, both lost as many in about 70%. The counts of broken bonds differed by 28% of their mean. Bonds are judged by distance."], "members": [{"member": "a point 0.1 Å from the highest Hf atom", "note": "In r²SCAN: The Cl stays, and once relaxed lies 2.0 Å above the host's top, bonded to 1 Hf (2.37 Å). Knocked off the top: F. Once relaxed, atoms of the slab that have moved by over 1 Å: 1 F (it began 1.8 Å above the host's top), of which 1 took a like atom's place. The furthest move is 3.15 Å. Bonds between its remaining atoms that are broken: 2 Hf–F. New ones: 2 Hf–F (1.90 to 2.29 Å).", "r²SCAN": 0.0}, {"member": "point 1 of an evenly scattered sequence", "note": "In r²SCAN: The Cl is reflected, and keeps 0.67 eV (2.7% of its energy). Nothing else leaves within 410 fs. Once relaxed, atoms of the slab that have moved by over 1 Å: none. The furthest move is 0.68 Å. Bonds between its remaining atoms that are broken: 1 Hf–F. New ones: none. That is only a rearrangement, within 0.2 eV of the untouched slab's energy.", "r²SCAN": 2.7}]}, {"quantity": "the projectile's greatest depth beneath the host's highest atom, in Å", "methods_and_checks": ["Each value is from one trajectory of a neutral atom into a slab at rest, by Born–Oppenheimer dynamics in VASP in the functional that is named. It hasn't been checked against measurements."], "members": [{"member": "a point 0.1 Å from the highest Hf atom", "r²SCAN": -1.68}, {"member": "point 1 of an evenly scattered sequence", "r²SCAN": -0.22}]}, {"quantity": "the greatest kinetic energy of any of the slab's atoms, in eV", "methods_and_checks": ["Each value is from one trajectory of a neutral atom into a slab at rest, by Born–Oppenheimer dynamics in VASP in the functional that is named. It hasn't been checked against measurements."], "members": [{"member": "a point 0.1 Å from the highest Hf atom", "r²SCAN": 14.11}, {"member": "point 1 of an evenly scattered sequence", "r²SCAN": 4.91}]}, {"quantity": "the potential energy at the step with the greatest force on the projectile, in eV", "methods_and_checks": ["Single points in VASP on structures from one r²SCAN trajectory for each member, counted from the slab at rest and the projectile far away. All the methods share those structures, and what an impact leaves is partly chance, so their agreement doesn't make a jump between members a trend. No such energy has been checked against a measurement."], "members": [{"member": "a point 0.1 Å from the highest Hf atom", "r²SCAN": 9.4, "r²SCAN+rVV10": 9.24, "PBEsol": 8.68, "RPBE": 9.83}, {"member": "point 1 of an evenly scattered sequence", "r²SCAN": 12.75, "r²SCAN+rVV10": 12.48, "PBEsol": 11.61, "RPBE": 13.73}], "agreement": {"margin": 0.2, "all methods": {"on_each_member's_sign": {"agree": 2, "disagree": 0}, "on_each_pair's_order": {"agree": 1, "disagree": 0}}, "r²SCAN+rVV10 against r²SCAN": {"on_each_member's_sign": {"agree": 2, "disagree": 0}, "on_each_pair's_order": {"agree": 1, "disagree": 0}, "mean_difference": -0.215, "mean_absolute_difference_as_percent_of_the_mean_size": 1.9, "mean_absolute_difference_in_changes_between_members_as_percent_of_their_mean_size": 3.3}, "PBEsol against r²SCAN": {"on_each_member's_sign": {"agree": 2, "disagree": 0}, "on_each_pair's_order": {"agree": 1, "disagree": 0}, "mean_difference": -0.93, "mean_absolute_difference_as_percent_of_the_mean_size": 8.4, "mean_absolute_difference_in_changes_between_members_as_percent_of_their_mean_size": 12.5}, "RPBE against r²SCAN": {"on_each_member's_sign": {"agree": 2, "disagree": 0}, "on_each_pair's_order": {"agree": 1, "disagree": 0}, "mean_difference": 0.705, "mean_absolute_difference_as_percent_of_the_mean_size": 6.4, "mean_absolute_difference_in_changes_between_members_as_percent_of_their_mean_size": 16.4}}}, {"quantity": "the lasting energy of the relaxed slab and of all that left it, in eV", "methods_and_checks": ["Single points in VASP on structures from one r²SCAN trajectory for each member, counted from the slab at rest and the projectile far away. All the methods share those structures, and what an impact leaves is partly chance, so their agreement doesn't make a jump between members a trend. No such energy has been checked against a measurement. The periodic cells are small, which can change what leaves and the damage. Such cells were tested against much larger ones with Ar, on a learned potential. Where either cell lost an atom off its top, both lost as many in about 70%. The counts of broken bonds differed by 28% of their mean. Bonds are judged by distance."], "members": [{"member": "a point 0.1 Å from the highest Hf atom", "r²SCAN": 2.78, "r²SCAN+rVV10": 2.71, "PBEsol": 2.83, "RPBE": 2.92}, {"member": "point 1 of an evenly scattered sequence", "r²SCAN": -0.01, "r²SCAN+rVV10": 0.03, "PBEsol": 0.01, "RPBE": -0.2}], "agreement": {"margin": 0.3, "all methods": {"on_each_member's_sign": {"agree": 1, "disagree": 0, "too_close_to_tell": 1}, "on_each_pair's_order": {"agree": 1, "disagree": 0}}, "r²SCAN+rVV10 against r²SCAN": {"on_each_member's_sign": {"agree": 1, "disagree": 0, "too_close_to_tell": 1}, "on_each_pair's_order": {"agree": 1, "disagree": 0}, "mean_difference": -0.015, "mean_absolute_difference_as_percent_of_the_mean_size": 3.9, "mean_absolute_difference_in_changes_between_members_as_percent_of_their_mean_size": 3.9}, "PBEsol against r²SCAN": {"on_each_member's_sign": {"agree": 1, "disagree": 0, "too_close_to_tell": 1}, "on_each_pair's_order": {"agree": 1, "disagree": 0}, "mean_difference": 0.035, "mean_absolute_difference_as_percent_of_the_mean_size": 2.5, "mean_absolute_difference_in_changes_between_members_as_percent_of_their_mean_size": 1.1}, "RPBE against r²SCAN": {"on_each_member's_sign": {"agree": 1, "disagree": 0, "too_close_to_tell": 1}, "on_each_pair's_order": {"agree": 1, "disagree": 0}, "mean_difference": -0.025, "mean_absolute_difference_as_percent_of_the_mean_size": 11.8, "mean_absolute_difference_in_changes_between_members_as_percent_of_their_mean_size": 11.8}}}]}